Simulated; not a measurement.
{"title": "Ordered monolayers of R–COOH (R = dodecyl) on bare WC(0001), ending in W", "method": "Plane-wave PAW DFT in VASP 6.6.1, at 0 K with no vibrations. rev-vdW-DF2 relaxed the structures, and r²SCAN+rVV10, optB88-vdW and BEEF-vdW are single points on those. The three vdW-DFs use VASP's recommended PAW datasets at 500 eV, and r²SCAN+rVV10 harder ones at 600 eV. The single points have real-space projectors, a dipole correction and on a metal a finer mesh of k-points than the relaxations. Smearing is Gaussian, of 0.15 eV on a metal and otherwise 0.03, and energies are extrapolated to none. At each density, rigid molecules with extended chains were packed from random starts, the learned potential PET-MAD-S with D3 relaxed and varied the best of those, and DFT relaxed the lowest few. The free molecule is the lowest of up to four conformers, with its chain extended. A second search on the potential began from the lowest arrangements of the heads and their protons that it had found with ethyl tails.", "known_errors": "This kind of calculation missed our marks against measured monolayers, each of which was compared at its measured density, or else at the one with the lowest energy per molecule. For 33 layers the change of work function was off by 0.5 to 0.6 eV (69 to 87%, by the functional), mostly too negative, which is about as poor as guessing one value. Only 8 of those were measured from a clean face, and there rev-vdW-DF2 was off by 0.4 eV (56%). The tilts of 22 were off by 23° (109%), mostly too large. The thicknesses of 13 were off by 18%, and the densities of 18 by 19%, both mostly too small. The energies are unchecked. A second, harder search of 55 random layers found a packing over 0.1 eV lower for 3 of them, by up to 0.3 eV (16%). It moved their changes of work function, which depend strongly on the packing, by about 0.14 eV (12%) on average, and by up to 1.6 eV. Finer k-points moved 16 layers' energies by at most 0.02 eV (0.3% on average). The layer is a perfect crystal with at most three molecules in its cell, on a flat face. So small a cell can space the heads unevenly, which overstates a layer's crowding. A real layer has disordered chains, domains and pinholes, and may rebuild the face, as thiolates do on Cu, Ag and Au by binding adatoms. The search started from the stated form of the head, with acidic protons free to move, so another form may be lower. No barrier to forming the layer, or to its falling apart, was calculated. The energies leave out the entropy that a gas loses on binding, and any solvent, so they don't by themselves say which density forms. ", "face": {"name": "bare WC(0001), ending in W", "made": "The slab was cut from the bulk crystal, with 7 atomic layers, and W outermost on both sides. The lowest 3 are held at the bulk's places. It keeps the lattice constants of r²SCAN+rVV10, and was relaxed again in each layer's own cell."}, "molecule": {"formula": "C₁₃H₂₆O₂", "smiles": "OC(=O)CCCCCCCCCCCC", "R": "dodecyl"}, "equation": "R–COOH → RCOO* + ½ H₂", "notation": "* marks what is on the face, and a negative energy is downhill from the clean face and the gas. A tilt is from the face's normal, and the thickness runs from the clean face's highest atom to each molecule's highest, both other than H, and is averaged over the cell's molecules. The change of work function is that of the vacuum level over the face, against that under the slab.", "layers": [{"molecules_per_nm²": 5.47, "area_per_molecule_Å²": 18.3, "molecules_in_the_cell": 2, "k_points": "6×9", "energy_of_the_equation_per_molecule_eV": {"rev-vdW-DF2": -3.07, "r²SCAN+rVV10": -3.14, "optB88-vdW": -3.55, "BEEF-vdW": -2.09}, "energy_per_area_in_rev-vdW-DF2_eV_per_nm²": -16.8, "change_of_work_function_eV": {"rev-vdW-DF2": -1.25, "r²SCAN+rVV10": -1.42, "optB88-vdW": -1.17, "BEEF-vdW": -1.15}, "work_function_of_the_clean_slab_eV": {"rev-vdW-DF2": 5.15, "r²SCAN+rVV10": 5.15, "optB88-vdW": 5.08, "BEEF-vdW": 5.1}, "tilt_of_each_tail_degrees": [28, 28], "thickness_Å": 15.8, "gauche_bonds_within_the_cell's_tails": 0, "each_molecule's_bonds_to_the_face_Å": ["O–W 2.08, O–W 2.09", "O–W 2.02, O–W 2.03, C–W 2.46, C–W 2.48, C–W 2.55"], "packings_relaxed_with_the_potential": 239, "DFT's_other_packings_above_it_eV_per_molecule": [0.09, 0.19], "notes_on_the_results": {"doubts": ["A carboxylate has bent over, and binds through its carbon too, with two single C–O bonds. Its dipole is unlike the upright form's."]}}, {"molecules_per_nm²": 4.55, "area_per_molecule_Å²": 22.0, "molecules_in_the_cell": 1, "k_points": "9×9", "energy_of_the_equation_per_molecule_eV": {"rev-vdW-DF2": -2.98, "r²SCAN+rVV10": -3.01, "optB88-vdW": -3.37, "BEEF-vdW": -2.05}, "energy_per_area_in_rev-vdW-DF2_eV_per_nm²": -13.6, "change_of_work_function_eV": {"rev-vdW-DF2": -0.6, "r²SCAN+rVV10": -0.73, "optB88-vdW": -0.52, "BEEF-vdW": -0.48}, "work_function_of_the_clean_slab_eV": {"rev-vdW-DF2": 5.15, "r²SCAN+rVV10": 5.15, "optB88-vdW": 5.07, "BEEF-vdW": 5.09}, "tilt_of_each_tail_degrees": [37], "thickness_Å": 14.0, "gauche_bonds_within_the_cell's_tails": 0, "each_molecule's_bonds_to_the_face_Å": ["O–W 2.01, O–W 2.02, C–W 2.42, C–W 2.50, C–W 2.55"], "packings_relaxed_with_the_potential": 209, "DFT's_other_packings_above_it_eV_per_molecule": [0.09, 0.19, 0.2], "notes_on_the_results": {"doubts": ["A carboxylate has bent over, and binds through its carbon too, with two single C–O bonds. Its dipole is unlike the upright form's."]}}, {"molecules_per_nm²": 3.9, "area_per_molecule_Å²": 25.6, "molecules_in_the_cell": 2, "k_points": "4×8", "energy_of_the_equation_per_molecule_eV": {"rev-vdW-DF2": -2.88, "r²SCAN+rVV10": -2.9, "optB88-vdW": -3.3, "BEEF-vdW": -2.19}, "energy_per_area_in_rev-vdW-DF2_eV_per_nm²": -11.3, "change_of_work_function_eV": {"rev-vdW-DF2": -1.36, "r²SCAN+rVV10": -1.54, "optB88-vdW": -1.31, "BEEF-vdW": -1.26}, "work_function_of_the_clean_slab_eV": {"rev-vdW-DF2": 5.16, "r²SCAN+rVV10": 5.15, "optB88-vdW": 5.1, "BEEF-vdW": 5.11}, "tilt_of_each_tail_degrees": [43, 49], "thickness_Å": 12.9, "gauche_bonds_within_the_cell's_tails": 0, "each_molecule's_bonds_to_the_face_Å": ["O–W 2.06, O–W 2.12", "O–W 2.01, O–W 2.04, C–W 2.41, C–W 2.49, C–W 2.59"], "packings_relaxed_with_the_potential": 236, "DFT's_other_packings_above_it_eV_per_molecule": [0.04, 0.12, 0.16], "notes_on_the_results": {"doubts": ["A carboxylate has bent over, and binds through its carbon too, with two single C–O bonds. Its dipole is unlike the upright form's."]}}], "between_the_densities": {"molecules_per_nm²_with_the_lowest_energy_per_molecule": {"rev-vdW-DF2": 5.47, "r²SCAN+rVV10": 5.47, "optB88-vdW": 5.47, "BEEF-vdW": 3.9}, "one_density_is_within_0.05_eV_of_the_lowest_in_every_method": false, "energy_of_each_added_molecule_eV": {"from 3.90 to 4.55 per nm²": {"rev-vdW-DF2": -3.5, "r²SCAN+rVV10": -3.7, "optB88-vdW": -3.8, "BEEF-vdW": -1.2}, "from 4.55 to 5.47 per nm²": {"rev-vdW-DF2": -3.5, "r²SCAN+rVV10": -3.8, "optB88-vdW": -4.4, "BEEF-vdW": -2.3}}, "note": "An added molecule's energy is a small difference between two layers, which magnifies their errors several times."}, "structure_of_one_layer": {"molecules_per_nm²": 4.55, "cell_Å": [[-2.518, -4.361, 0.0], [2.518, -4.361, 0.0], [0.0, 0.0, 48.0]], "atoms_Å": ["W 0.00 -5.81 1.00 held", "C -0.84 -1.45 2.42 held", "W 0.00 -5.81 3.83 held", "C -0.84 -1.45 5.26", "W 0.00 -5.82 6.68", "C -0.83 -1.45 8.12", "W -0.00 -5.81 9.50", "W 0.00 -2.91 1.00 held", "C 1.68 -2.91 2.42 held", "W 0.00 -2.91 3.83 held", "C 1.68 -2.91 5.26", "W 0.00 -2.90 6.68", "C 1.68 -2.91 8.12", "W -0.00 -2.91 9.53", "W 0.00 0.00 1.00 held", "C -0.84 -4.36 2.42 held", "W 0.00 0.00 3.83 held", "C -0.84 -4.36 5.26", "W -0.00 -0.00 6.68", "C -0.84 -4.36 8.13", "W 0.00 -0.01 9.54", "O -4.80 0.10 11.55", "C -3.44 0.02 11.36", "O -2.76 1.21 11.51", "C -2.79 -1.17 12.06", "C -2.22 -0.74 13.43", "C -1.46 -1.84 14.17", "C -0.93 -1.36 15.52", "C -0.01 -2.38 16.20", "C 0.56 -1.88 17.53", "C 1.52 -2.88 18.18", "C 2.08 -2.39 19.51", "C 3.04 -3.38 20.17", "C 3.58 -2.92 21.52", "C 4.53 -3.93 22.16", "C 5.05 -3.48 23.53", "H -3.52 -1.98 12.18", "H -1.87 -1.58 11.51", "H -1.55 0.12 13.28", "H -3.08 -0.38 14.03", "H -0.62 -2.17 13.54", "H -2.12 -2.73 14.31", "H -1.77 -1.11 16.19", "H -0.37 -0.42 15.37", "H -0.56 -3.32 16.36", "H 0.82 -2.63 15.51", "H -0.27 -1.66 18.22", "H 1.08 -0.92 17.37", "H 2.35 -3.09 17.48", "H 1.00 -3.84 18.33", "H 2.60 -1.42 19.36", "H 1.24 -2.17 20.21", "H 3.88 -3.59 19.48", "H 2.52 -4.36 20.30", "H 4.10 -1.95 21.39", "H 2.73 -2.72 22.21", "H 4.01 -4.90 22.27", "H 5.38 -4.12 21.48", "H 5.74 -4.22 23.96", "H 4.22 -3.34 24.24", "H 5.58 -2.52 23.45"]}, "run_times": ["rev-vdW-DF2 relaxation of a molecule in VASP, with the learned potential PET-MAD-S choosing the steps, 2 runs (41 atoms): 335 to 336 s each on 32 vCPUs (AMD EPYC).", "single points of a molecule in VASP, in rev-vdW-DF2, optB88-vdW, BEEF-vdW (41 atoms): 373 s on 32 vCPUs (AMD EPYC).", "single points of a molecule in VASP, in r²SCAN+rVV10 (41 atoms): 443 s on 32 vCPUs (AMD EPYC).", "rev-vdW-DF2 relaxation of a molecule in VASP, with the learned potential PET-MAD-S choosing the steps (2 atoms): 160 s on 8 vCPUs (AMD EPYC).", "single points of a molecule in VASP, in rev-vdW-DF2, optB88-vdW, BEEF-vdW (2 atoms): 206 s on 8 vCPUs (AMD EPYC).", "single points of a molecule in VASP, in r²SCAN+rVV10 (2 atoms): 183 s on 8 vCPUs (AMD EPYC).", "search over packings with the learned potential PET-MAD-S and D3, 12 runs (55 to 129 atoms): 273 to 1,769 s each on 32 vCPUs (AMD EPYC, Intel Xeon).", "rev-vdW-DF2 relaxation in VASP, with the learned potential PET-MAD-S choosing the steps, 11 runs (61 to 129 atoms): 953 to 6,497 s each on 32 vCPUs (AMD EPYC, Intel Xeon).", "rev-vdW-DF2 relaxation in VASP, with the learned potential PET-MAD-S choosing the steps, 7 runs (21 to 49 atoms): 778 to 5,537 s each on 16 vCPUs (AMD EPYC, Intel Xeon).", "single points in VASP, in rev-vdW-DF2, optB88-vdW, BEEF-vdW, 4 runs (61 to 129 atoms): 1,961 to 7,533 s each on 32 vCPUs (AMD EPYC, Intel Xeon).", "single points in VASP, in r²SCAN+rVV10, 6 runs (21 to 129 atoms): 2,231 to 8,402 s each on 32 vCPUs (AMD EPYC, Intel Xeon).", "single points in VASP, in rev-vdW-DF2, with spin, 3 runs (61 to 129 atoms): 843 to 1,558 s each on 32 vCPUs (AMD EPYC, Intel Xeon).", "single points in VASP, in rev-vdW-DF2, optB88-vdW, BEEF-vdW, 4 runs (21 to 49 atoms): 2,557 to 7,446 s each on 16 vCPUs (AMD EPYC, Intel Xeon).", "search over packings with the learned potential PET-MAD-S and D3, 6 runs (31 to 61 atoms): 94 to 424 s each on 16 vCPUs (AMD EPYC, Intel Xeon)."]}